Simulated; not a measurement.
{"material": "Pm-3m YbHg(100) on R-3c IrF₃(01-12)", "family": "metals on semiconductors and insulators", "design": {"substrate": "IrF3", "film": "YbHg", "fit": 1}, "method": "One abrupt interface between two stoichiometric slabs in vacuum, at 0 K, with the film strained to the substrate. Indices are on the axes of each space group's standard setting. Each crystal was relaxed beforehand in r²SCAN+rVV10 in VASP. The learned potential PET-MAD ranked its faces and endings, and with D3 chose the arrangement, and but for magnetic metals and some other magnets set the film's thinning and inner displacements and each slab's far face, which DFT holds as they are. r²SCAN+rVV10 in our DFT code (PAW, 480 eV, dipole correction) relaxed up to 6 Å on each side of the interface, and the same atoms of each slab alone, for up to three pairs of endings. The values are those of the pair with the highest work of separation less the cost of its two cuts, which is the potential's less what the bare slabs gain in DFT. Band edges are those of the unstrained bulk crystals in HSE06, plus any spin–orbit shift from r²SCAN in VASP, lined up by the atoms' potentials in each slab's middle, and followed to the interface along any field there.", "check_against_measurements": {"summary": "The barriers were compared with published measurements on 249 pairs, whatever face was measured and with a pair's two barriers related by its measured gap, and were 0.45 eV off for electrons and 0.53 for holes (root mean square), with the largest misses on wide gaps. Their differences between two substrates under one metal beat predicting none, though for electrons only narrowly without the gaps of over 5 eV, but those between two metals on one substrate didn't: they were 0.44 eV off against 0.38, though 70% of those measured at 0.2 eV or more had the right sign. The works were compared with those of 62 pairs, mostly from liquid drops on ceramics or glass and then raised by 28% (the median by which the solid metals' calculated surface energies exceed their liquids' measured surface tensions), and were 0.76 J/m² too high on average, most of all on nitrides, SiC and diamond, and their differences were worse than predicting none (1.04 against 0.54 J/m²). The dipole is unchecked. Where two metals' barriers were calculated to differ by 0.65 eV or more, the measured difference was typically a third of that, so a ranking of metals is the calculation's, and may not hold in real contacts. The 25 electron barriers that were calculated at 0.6 eV or less, with 1.5 eV or more for holes, were 0.5 eV too low on average. About a fifth of the library was added after this comparison: most of its magnets, ordered alloys and semimetals, every crystal of over 24 atoms, and those with Pr, Nd or a noble gas. Eleven electron barriers with those metals, seven of them Cr's, were then 0.77 eV off, or 0.43 without Cr on BN, which was 2.2 eV too low. Three more were stopped unfinished.", "properties": {"electron barrier": {"bar": "missed, with an error in a change of substrate of 0.63 eV, against a bar of 0.40 and 1.31 for predicting no change", "least_change_taken_as_resolved": "0.65 eV"}, "hole barrier": {"bar": "missed, with an error in a change of substrate of 0.80 eV, against a bar of 0.40 and 1.71 for predicting no change", "least_change_taken_as_resolved": "0.8 eV"}}, "failed": {"a barrier's change between two metals on one substrate": "an error of 0.44 eV, against a bar of 0.40 and 0.38 for predicting no change", "work of separation": "an error in a change of 1.04 J/m², against a bar of 0.45 and 0.54 for predicting no change"}}, "warnings": ["Nothing tests how far the two crystals would react in time, or whether this interface could be grown. Other faces, endings or oxygen contents can give very different values."], "caution": "Some of these results are doubtful; see the notes after them.", "substrate": {"formula": "IrF3", "space_group": "R-3c", "lattice_lengths_A": [4.888, 4.888, 13.604], "face": "(01-12)", "cells_in_the_ending": 1, "outer_planes_before_relaxing": "F, F₂ at 1.2 Å, Ir₂ at 1.8 Å, F₂ at 2.4 Å (the cut goes through a plane of F₂, and leaves it partly filled, with F)", "on_the_relaxed_bare_face": "each element's outermost atom lies at a depth of 0.0 Å for F and 1.7 Å for Ir", "hse06_gap_eV": 3.23, "r2scan_rvv10_gap_without_spin_orbit_coupling_eV": 1.74, "spin_orbit_coupling_included": true, "bare_ionisation_energy_eV": 8.38, "bare_electron_affinity_eV": 5.15}, "film": {"formula": "YbHg", "space_group": "Pm-3m", "lattice_lengths_A": [3.637, 3.637, 3.637], "face": "(100)", "cells_in_the_ending": 1, "outer_planes_before_relaxing": "Yb, Hg at 1.8 Å", "on_the_relaxed_bare_face": "each element's outermost atom lies at a depth of 0.0 Å for Yb and 1.8 Å for Hg", "note": "The lattice lengths are the unstrained crystal's, and the bare levels the strained film's.", "bare_work_function_eV": 3.28}, "fit": "2 cells of YbHg(100) on 1 of IrF₃(01-12), with [01-1] along [2-1-10], in 26.1 Å² and 64 atoms; the film is strained by +3.8% and −5.0% in the plane and +1.6% along its normal", "values": {"electron_barrier_eV": 2.15, "hole_barrier_eV": 1.08, "work_of_separation_J_per_m2": 3.86, "shortest_distance_across_A": 2.22, "interface_dipole_eV": -4.01}, "standard_errors": {}, "definitions": {"electron_barrier_eV": "The substrate's conduction edge less the Fermi level.", "hole_barrier_eV": "The Fermi level less the substrate's valence edge.", "work_of_separation_J_per_m2": "The energy to part the interface into two relaxed slabs, with the film still strained.", "shortest_distance_across_A": "The shortest distance between an atom of the substrate and one of the film.", "interface_dipole_eV": "How far joining raises the film's levels against the substrate's, from where a common vacuum level puts them."}, "search": ["the learned potential PET-MAD, with D3's dispersion, relaxed 32 placings of 2 pairs of endings, and has a work of separation of 4.11 J/m² for this one", "IrF₃ ends, before relaxing and in one cell of its face, in F, F₂ at 1.2 Å, Ir₂ at 1.8 Å, F₂ at 2.4 Å (the cut goes through a plane of F₂, and leaves it partly filled, with F)", "YbHg ends, before relaxing and in one cell of its face, in Yb, Hg at 1.8 Å", "the potential has no spin, and was given Ca in place of Yb"], "other_endings": [], "bonding": "shortest distance across 2.22 Å (Yb–F, the film's atom first); contacts within 1.17 times their covalent radii and 0.7 Å of both atoms' shortest: Yb–F 23.0 per nm² at 2.22–2.80 Å, Yb–Ir 3.8 per nm² at 2.90 Å", "structure": {"cell_A": [[4.888, 0.0, 0.0], [0.0, 5.341, 0.0], [0.0, 0.0, 50.4]], "symbols": "F F F Ir Ir F F F F F F Ir Ir F F F F F F Ir Ir F F F F F F Ir Ir F F F F F F Ir Ir F F F F F F Ir Ir F F F Hg Yb Hg Yb Hg Yb Hg Yb Hg Yb Hg Yb Hg Yb Hg Yb", "substrate_atoms": 48, "positions_from_the_learned_potential_A": [[3.96, 2.57, 7.23], [1.53, 3.2, 8.24], [0.71, 0.54, 8.22], [4.79, 2.25, 8.92], [2.34, 4.91, 8.91], [3.15, 1.31, 9.54], [4.02, 3.98, 9.55], [1.57, 4.66, 10.73], [0.83, 1.97, 10.73], [4.1, 0.01, 11.89], [3.24, 2.68, 11.89], [2.45, 4.41, 12.53], [4.89, 1.74, 12.53], [0.79, 3.47, 13.18], [1.65, 0.8, 13.18], [4.02, 1.52, 14.34], [3.31, 4.19, 14.34], [1.65, 2.24, 15.5], [0.79, 4.91, 15.5], [0.0, 1.3, 16.13], [2.44, 3.97, 16.13], [3.23, 0.36, 16.77], [4.1, 3.03, 16.77], [1.58, 3.75, 17.93], [0.87, 1.08, 17.93], [4.1, 4.48, 19.09], [3.23, 1.81, 19.09], [2.44, 3.54, 19.73], [0.0, 0.87, 19.73], [0.79, 2.6, 20.36], [1.65, 5.27, 20.36], [4.02, 0.65, 21.53], [3.31, 3.32, 21.53], [1.65, 1.37, 22.69], [0.79, 4.04, 22.69], [0.01, 0.43, 23.33], [2.45, 3.09, 23.34], [3.27, 4.81, 24.0], [4.09, 2.14, 24.0], [1.61, 2.82, 25.16], [0.8, 0.19, 25.09], [4.04, 3.52, 26.41], [3.11, 0.79, 26.42], [2.38, 2.58, 27.01], [4.68, 5.21, 27.29], [0.74, 1.62, 27.94], [1.51, 4.27, 27.94], [3.01, 2.51, 29.02], [0.2, 0.6, 43.17], [0.2, 3.28, 41.25], [0.2, 0.61, 39.34], [0.2, 3.28, 37.38], [0.2, 0.61, 35.53], [0.2, 3.24, 33.6], [0.23, 0.48, 31.52], [0.2, 3.15, 29.58], [2.65, 3.27, 43.17], [2.65, 0.61, 41.25], [2.65, 3.28, 39.34], [2.65, 0.61, 37.38], [2.65, 3.28, 35.53], [2.66, 0.66, 33.52], [2.62, 3.45, 31.8], [2.67, 0.35, 29.31]], "relaxed_positions_A": [[3.96, 2.57, 7.23], [1.53, 3.2, 8.24], [0.71, 0.54, 8.22], [4.79, 2.25, 8.92], [2.34, 4.91, 8.91], [3.15, 1.31, 9.54], [4.02, 3.98, 9.55], [1.57, 4.66, 10.73], [0.83, 1.97, 10.73], [4.1, 0.01, 11.89], [3.24, 2.68, 11.89], [2.45, 4.41, 12.53], [4.89, 1.74, 12.53], [0.79, 3.47, 13.18], [1.65, 0.8, 13.18], [4.02, 1.52, 14.34], [3.31, 4.19, 14.34], [1.65, 2.24, 15.5], [0.79, 4.91, 15.5], [0.0, 1.3, 16.13], [2.44, 3.97, 16.13], [3.23, 0.36, 16.77], [4.1, 3.03, 16.77], [1.58, 3.75, 17.93], [0.87, 1.08, 17.93], [4.1, 4.48, 19.09], [3.23, 1.81, 19.09], [2.44, 3.54, 19.73], [0.0, 0.87, 19.73], [0.79, 2.6, 20.36], [1.65, 5.27, 20.36], [4.02, 0.65, 21.53], [3.31, 3.32, 21.53], [1.65, 1.37, 22.69], [0.79, 4.04, 22.69], [0.01, 0.43, 23.34], [2.44, 3.1, 23.33], [3.25, 4.82, 23.99], [4.08, 2.15, 24.0], [1.56, 2.84, 25.12], [0.79, 0.21, 25.13], [4.04, 3.56, 26.37], [3.12, 0.79, 26.37], [2.37, 2.61, 26.93], [4.66, 5.24, 27.27], [0.73, 1.65, 27.9], [1.5, 4.32, 27.96], [3.09, 2.49, 28.87], [0.22, 0.64, 42.94], [0.22, 3.31, 41.02], [0.22, 0.65, 39.1], [0.22, 3.32, 37.14], [0.22, 0.65, 35.29], [0.21, 3.28, 33.43], [0.25, 0.53, 31.45], [0.21, 3.2, 29.63], [2.67, 3.31, 42.94], [2.67, 0.64, 41.02], [2.67, 3.32, 39.1], [2.67, 0.65, 37.14], [2.67, 3.32, 35.29], [2.68, 0.69, 33.35], [2.64, 3.45, 31.68], [2.73, 0.35, 29.37]], "largest_force_eV_per_A": 0.073}, "notes_on_the_results": {"known_limit": "Against measurements of liquid metals on crystals with a gap, this method's works of separation did worse than predicting no change. They are those of ideal, clean faces, and can be many times the measured ones, above all on diamond, SiC and nitrides. Our DFT code often warns that a k-mesh, which is shifted off Γ, lacks the crystal's symmetry. For 107 bulk crystals with that warning, the HSE06 gaps were within 0.1 eV of VASP's. Its effect on the slabs is untested. ", "warnings": ["The slab of IrF₃ carries a field, by which its levels are put 0.19 eV higher at the interface than in its middle. The values are less sure for that.", "Alone, the slab of IrF₃ has states deep in its gap, as a face that isn't fully reconstructed does. Its bare levels, the dipole and the work may therefore be far from a real surface's, and so may the line-up where the crystals hardly bond."]}, "run_times": ["structure search with the learned potential PET-MAD and D3 (64 atoms): 155 s on 16 vCPUs (AMD EPYC).", "r²SCAN+rVV10 potentials and edges of a bulk crystal in our DFT code (8 atoms): 5 s on 16 vCPUs (AMD EPYC).", "HSE06 band edges of a bulk crystal in our DFT code (8 atoms): 9 s on 16 vCPUs (AMD EPYC).", "r²SCAN+rVV10 relaxation of a slab in our DFT code, 2 runs (16 to 64 atoms): 135 to 1,007 s each on 16 vCPUs (Intel Xeon).", "r²SCAN+rVV10 single point of a slab in our DFT code, 2 runs (16 to 64 atoms): 85 to 798 s each on 16 vCPUs (AMD EPYC, Intel Xeon).", "r²SCAN+rVV10 relaxation of a slab in our DFT code (48 atoms): 134 s on 16 vCPUs (Intel Xeon).", "r²SCAN+rVV10 single point of a slab in our DFT code (48 atoms): 83 s on 16 vCPUs (Intel Xeon)."]}